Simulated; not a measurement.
{"series": "Adsorption of the compounds MF6 on amorphous Si₃N₄ with 4.3 NH₂ and 4.3 NH per nm²", "what_changes": "the central atom M", "about": "These values are gathered from the members' own records, and the series may have further members that aren't given here. A pair of members is compared in the methods that have both. The methods disagree on it if two put it in opposite orders, each by more than any stated margin, and it's otherwise too close to tell if one is within that margin. Signs are counted likewise. A percentage is null where the mean size is within the margin. Agreement between methods doesn't show that they're right.", "quantities": [{"quantity": "adsorption energy, in eV", "methods_and_checks": ["Plane-wave PAW DFT, with one adsorbate in a periodic slab's cell. A learned potential proposed the poses, r²SCAN+rVV10 relaxed the best, and the other functionals took its lowest structure, which they relaxed again on metals and left as it was elsewhere, so another form may be lower in them. Each value is for the lowest structure found in which the adsorbate stays whole, counted from the clean slab and the free adsorbate, and is negative for binding. A member that reacted in every start, or in effect in its lowest structure, is missing. Reactions weren't searched for and no barrier was calculated, so a member with no remark on a lower product may be only metastable too. Members can also differ in their cell, as each one's coverage shows, and unlike surfaces in their slab's thickness and in how fully they're ended."], "members": [{"member": "SF6", "note": "0.9 per nm²; no bond to the surface; counted from a metastable form of the clean slab; its class is unchecked against measurements", "r²SCAN+rVV10": -0.31, "rev-vdW-DF2": -0.23, "RPBE-D3": -0.26, "HSE06-D3": -0.29, "ωB97M-V": -0.31}, {"member": "MoF6", "note": "0.9 per nm²; Mo bonded to the surface's N at 2.32 Å, hydrogen-bonded, reaching below the outermost atoms; counted from a metastable form of the clean slab; the search also met a lower product of a reaction, at -3.41 eV in r²SCAN+rVV10; its class is unchecked against measurements; its own record has a doubt", "r²SCAN+rVV10": -1.23, "rev-vdW-DF2": -0.95, "RPBE-D3": -0.83, "HSE06-D3": -1.15}, {"member": "WF6", "note": "0.9 per nm²; W bonded to the surface's N at 2.18 Å, hydrogen-bonded, with 1 W–F bond much stretched; counted from a metastable form of the clean slab; its class is unchecked against measurements; its own record has a doubt", "r²SCAN+rVV10": -1.37, "rev-vdW-DF2": -1.05, "RPBE-D3": -0.73, "HSE06-D3": -1.27, "ωB97M-V": -1.33}], "agreement": {"margin": 0.05, "all methods": {"on_each_member's_sign": {"agree": 3, "disagree": 0}, "on_each_pair's_order": {"agree": 2, "disagree": 1}}, "rev-vdW-DF2 against r²SCAN+rVV10": {"on_each_member's_sign": {"agree": 3, "disagree": 0}, "on_each_pair's_order": {"agree": 3, "disagree": 0}, "mean_difference": 0.227, "mean_absolute_difference_as_percent_of_the_mean_size": 23.4, "mean_absolute_difference_in_changes_between_members_as_percent_of_their_mean_size": 22.6}, "RPBE-D3 against r²SCAN+rVV10": {"on_each_member's_sign": {"agree": 3, "disagree": 0}, "on_each_pair's_order": {"agree": 2, "disagree": 1}, "mean_difference": 0.363, "mean_absolute_difference_as_percent_of_the_mean_size": 37.5, "mean_absolute_difference_in_changes_between_members_as_percent_of_their_mean_size": 55.7}, "HSE06-D3 against r²SCAN+rVV10": {"on_each_member's_sign": {"agree": 3, "disagree": 0}, "on_each_pair's_order": {"agree": 3, "disagree": 0}, "mean_difference": 0.0667, "mean_absolute_difference_as_percent_of_the_mean_size": 6.9, "mean_absolute_difference_in_changes_between_members_as_percent_of_their_mean_size": 7.5}, "ωB97M-V against r²SCAN+rVV10": {"on_each_member's_sign": {"agree": 2, "disagree": 0}, "on_each_pair's_order": {"agree": 1, "disagree": 0}, "mean_difference": 0.02, "mean_absolute_difference_as_percent_of_the_mean_size": 2.4, "mean_absolute_difference_in_changes_between_members_as_percent_of_their_mean_size": 3.8}}}]}